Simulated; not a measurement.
{"material": "amorphous Al₄₇Si₃₈Sr₁₅ oxynitride with 37% N", "family": "silicate, aluminate and oxynitride glasses", "design": {"Al": 47, "Mg": 0, "Sr": 15, "La": 0, "Y": 0, "Sc": 0, "Ta": 0, "Ti": 0, "nitrogen": 37}, "nominal_atomic_percent": {"Al": 19.89, "Si": 16.08, "Sr": 6.35, "O": 36.34, "N": 21.34}, "method": "One small cell of this glass, which a learned potential quenched from the melt. r²SCAN in the DFT code relaxed the atoms without spin, in a cell whose volume the potential had set, and HSE06 was run on the result. A gap lies between a cell's highest filled and lowest empty levels at Γ, so tail and defect states count. The formation energy is from the elements' crystals and O₂ and N₂ molecules, with no correction. The quench is many orders of magnitude faster than any real melt's, and the glass has no hydrogen or pores, so a deposited film may be denser or lighter. This composition may crystallise, unmix or lose nitrogen when it is really melted.", "check_against_measurements": "None of these values has been checked against measurements.", "atoms_in_the_cell": {"Al": 16, "N": 16, "O": 29, "Si": 12, "Sr": 5}, "shows_crystalline_order": false, "formation_energy_ev_per_atom": -2.38, "r2scan_gap_ev": 3.182, "hse06_gap_ev": 4.06, "relaxation": {"converged": true, "steps": 6, "energy_change_ev": -0.09, "largest_force_left_ev_per_angstrom": 0.044}, "structure_from_the_learned_potential": {"cubic_cell_side_angstrom": 9.968, "positions_angstrom": {"Al": [[0.515, 7.214, 7.362], [2.004, 0.746, 4.01], [8.211, 8.031, 4.139], [3.752, 3.082, 7.463], [7.034, 5.813, 5.477], [7.382, 0.43, 3.743], [0.931, 2.356, 6.939], [7.507, 2.677, 1.278], [4.563, 5.497, 7.648], [3.955, 3.06, 4.5], [1.338, 7.472, 4.278], [5.754, 8.389, 1.864], [1.998, 5.037, 3.03], [8.922, 5.892, 2.503], [2.415, 0.767, 9.059], [7.794, 8.598, 7.224]], "N": [[3.162, 8.037, 0.768], [2.434, 4.149, 4.533], [4.437, 2.138, 6.1], [7.431, 5.785, 3.622], [8.926, 9.724, 4.402], [9.64, 8.849, 6.944], [6.434, 2.029, 9.838], [1.426, 6.587, 5.876], [0.878, 1.38, 5.444], [9.49, 2.669, 8.057], [2.52, 6.803, 3.155], [9.599, 5.75, 8.142], [7.583, 4.529, 8.752], [5.221, 6.569, 2.026], [6.343, 9.937, 7.607], [4.835, 3.96, 8.64]], "O": [[6.269, 0.608, 5.063], [2.996, 4.704, 7.096], [2.904, 5.077, 1.379], [6.782, 2.548, 7.206], [6.707, 4.226, 1.557], [5.45, 5.905, 6.21], [0.769, 0.726, 9.581], [3.063, 9.367, 8.211], [4.078, 7.025, 8.287], [5.098, 4.112, 3.531], [1.659, 9.104, 4.909], [0.61, 4.025, 6.385], [8.142, 4.571, 6.06], [9.678, 7.304, 3.361], [8.758, 6.316, 0.765], [1.451, 7.429, 8.879], [4.453, 9.329, 2.646], [0.281, 4.721, 2.567], [7.429, 7.587, 5.71], [1.767, 9.843, 2.422], [3.265, 1.816, 3.457], [7.533, 1.869, 2.813], [9.19, 2.576, 0.729], [6.094, 9.254, 0.379], [2.341, 2.233, 8.086], [3.357, 0.821, 0.562], [7.576, 7.47, 8.594], [7.119, 8.782, 2.918], [8.34, 0.314, 9.457]], "Si": [[6.393, 3.308, 8.643], [6.061, 5.211, 2.721], [3.518, 6.647, 1.826], [5.931, 1.332, 6.484], [9.379, 1.613, 9.371], [0.141, 9.781, 5.585], [8.902, 4.284, 7.51], [3.198, 9.561, 1.66], [2.984, 7.942, 9.034], [1.883, 4.981, 5.881], [8.222, 6.091, 9.139], [6.655, 0.373, 9.303]], "Sr": [[9.234, 3.135, 4.279], [9.944, 8.705, 0.918], [0.855, 4.518, 0.018], [4.459, 8.416, 6.057], [4.37, 2.942, 1.277]]}}, "structure_relaxed_by_dft": {"cubic_cell_side_angstrom": 9.968, "positions_angstrom": {"Al": [[0.537, 7.212, 7.364], [2.006, 0.738, 4.005], [8.179, 8.019, 4.144], [3.752, 3.089, 7.474], [7.05, 5.821, 5.512], [7.381, 0.426, 3.721], [0.925, 2.362, 6.922], [7.515, 2.684, 1.267], [4.571, 5.493, 7.661], [3.939, 3.05, 4.501], [1.331, 7.477, 4.272], [5.724, 8.385, 1.86], [1.973, 5.034, 3.021], [8.906, 5.886, 2.52], [2.416, 0.765, 9.041], [7.817, 8.613, 7.247]], "N": [[3.197, 8.044, 0.757], [2.448, 4.169, 4.524], [4.423, 2.132, 6.111], [7.408, 5.81, 3.643], [8.907, 9.715, 4.414], [9.658, 8.845, 6.954], [6.448, 2.032, 9.824], [1.418, 6.586, 5.866], [0.861, 1.384, 5.428], [9.47, 2.649, 8.034], [2.459, 6.798, 3.109], [9.603, 5.758, 8.139], [7.586, 4.541, 8.743], [5.196, 6.557, 2.027], [6.356, 9.958, 7.603], [4.837, 3.956, 8.657]], "O": [[6.312, 0.679, 5.06], [3.016, 4.707, 7.084], [2.893, 5.048, 1.379], [6.766, 2.576, 7.193], [6.75, 4.244, 1.572], [5.467, 5.905, 6.236], [0.769, 0.719, 9.561], [3.055, 9.35, 8.208], [4.089, 7.032, 8.278], [5.089, 4.096, 3.506], [1.631, 9.112, 4.89], [0.632, 4.035, 6.409], [8.16, 4.561, 6.055], [9.653, 7.303, 3.366], [8.772, 6.304, 0.765], [1.467, 7.393, 8.901], [4.446, 9.36, 2.642], [0.254, 4.7, 2.573], [7.432, 7.597, 5.739], [1.768, 9.839, 2.403], [3.263, 1.815, 3.434], [7.531, 1.861, 2.787], [9.194, 2.568, 0.707], [6.082, 9.267, 0.388], [2.332, 2.245, 8.09], [3.357, 0.824, 0.545], [7.591, 7.479, 8.615], [7.067, 8.764, 2.945], [8.342, 0.295, 9.462]], "Si": [[6.402, 3.319, 8.635], [6.057, 5.207, 2.732], [3.493, 6.632, 1.815], [5.937, 1.357, 6.475], [9.372, 1.599, 9.36], [0.136, 9.774, 5.585], [8.918, 4.286, 7.507], [3.2, 9.568, 1.648], [2.988, 7.933, 9.033], [1.895, 4.986, 5.875], [8.23, 6.091, 9.135], [6.656, 0.37, 9.31]], "Sr": [[9.209, 3.113, 4.3], [9.954, 8.7, 0.928], [0.838, 4.535, 0.022], [4.562, 8.407, 6.151], [4.395, 2.923, 1.287]]}}, "run_times": ["a learned potential's quench at 7 K/ps in LAMMPS, 4 melts to a run, 4 runs (399 to 402 atoms): 7,477 to 7,566 s each on 4 vCPUs (AMD EPYC).", "a learned potential's quench of 6 small cells in LAMMPS (78 atoms): 417 s on 4 vCPUs (AMD EPYC).", "r²SCAN relaxation, 6 runs (78 to 80 atoms): 15 to 51 s each on 16 vCPUs (AMD EPYC, Intel Xeon).", "r²SCAN single point, 6 runs (78 to 80 atoms): 6 to 12 s each on 16 vCPUs (AMD EPYC, Intel Xeon).", "HSE06 single point, 6 runs (78 to 80 atoms): 12 to 21 s each on 16 vCPUs (AMD EPYC, Intel Xeon)."]}